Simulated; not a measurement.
{"formula": "Li6MnSe4", "space_group": "P6_3mc", "property": "orbital make-up of the electronic states", "method": {"name": "r²SCAN, with Löwdin's projections of the states", "program": "our DFT code", "known_error": "In our tests on 61 crystals, our DFT code and VASP agreed within 0.05 eV on a centre and 1 point on a share nine times in ten, but another choice of orbitals often changes a share by 10 to 60% of itself, and typically moves a centre by 0.1 eV, or by 0.3 for an early metal's d and 0.7 for a metal's p."}, "notes": ["Our DFT code projects the states on free atoms' orbitals, made orthogonal by Löwdin's method, and our own script averages over energy, so counts and shares are approximate.", "A shell's centre is the mean energy of the middle 80% of its filled states, over all its element's atoms, and its marks are the means around their 10% and 90% points. Its count includes its share of the bonds, so a formally empty shell has one too.", "Energies are from the valence-band top, and states are counted down to −12 eV, or −17 for Se 4p. A shell may have gaps between its marks, so its centre is a mean and needn't be a level. Weight in a distant band can pull a mark far out, and the centre too.", "The shares of the highest filled and the lowest empty state are means over any states that are degenerate with them. Those within 0.3 eV can differ, since a flatter band nearby can outweigh that state.", "The rest of the states lies in shells that aren't named, such as most elements' outer s, or in no orbital, as between the atoms. Most metals' empty p shells aren't projected on, so their neighbours' counts and shares take in part of that weight.", "These states are calculated without spin–orbit coupling, which would split Se 4p.", "The remaining notes are on the crystal's structure and ground state.", "r²SCAN can choose the wrong magnetic order, or give one to a crystal that really has none."], "caution": "The crystal's structure or ground state is in some doubt; see the notes after the results.", "values": {"filled_shells": {"Mn 3d": {"electrons_per_atom": 5.4, "centre_eV": -2.46, "lower_mark_eV": -3.6, "upper_mark_eV": -0.4}, "Se 4p": {"electrons_per_atom": 5.3, "centre_eV": -2.09, "lower_mark_eV": -3.6, "upper_mark_eV": -0.7}}, "shares_within_0.3_eV_of_the_valence_band_top_percent": {"Se 4p": 71, "Mn 3d": 25, "the rest": 4}, "shares_within_0.3_eV_of_the_conduction_band_bottom_percent": {"Mn 3d": 71, "Se 4p": 9, "the rest": 20}, "shares_of_the_highest_filled_state_percent": {"Se 4p": 75, "Mn 3d": 22, "the rest": 3}, "shares_of_the_lowest_empty_state_percent": {"Mn 3d": 60, "Se 4p": 9, "the rest": 31}}, "structure": {"cell": {"a": 8.539, "c": 6.664}, "sites": [["Li", "6c", 0.1513, 0.8487, 0], ["Li", "6c", 0.4602, 0.5398, 0.3636], ["Mn", "2b", "1/3", "2/3", 0.7298], ["Se", "2b", "1/3", "2/3", 0.1022], ["Se", "6c", 0.1748, 0.8252, 0.609]], "relaxed_in": "r²SCAN", "starting_structure": "a guess, made by putting other elements into another crystal's structure, and relaxing or resizing it with learned potentials"}, "ground_state": {"method": "r²SCAN", "program": "our DFT code", "energy_above_hull_meV_per_atom": 59, "magnetic_order": "antiferromagnetic"}, "notes_on_the_results": {"notes": ["The remaining notes are on the crystal's structure and ground state.", "Another structure of this formula, one built by analogy in space group P4_2/nmc, lies 47 meV per atom below the crystal.", "Without a U, the gap in r²SCAN of a compound with moments on an open d shell can be several times too narrow."]}, "run_times": {"this_property": ["Our DFT code, r²SCAN single point with density of states (44 atoms, 4×4×4 k-mesh, 8×8×8 k-mesh for the density of states, spin-polarised): 15 min on 16 vCPUs (Intel Xeon)."]}}